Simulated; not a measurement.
{"material": "Pbam PbZrO₃(011) on Pna2₁ BeSiN₂(100)", "family": "junctions of semiconductors and insulators", "design": {"substrate": "BeSiN2", "film": "PbZrO3", "fit": 1}, "method": "One abrupt interface between two stoichiometric slabs in vacuum, at 0 K, with the film strained to the substrate. Indices are on the axes of each space group's standard setting. Each crystal was relaxed beforehand in r²SCAN+rVV10 in VASP. The learned potential PET-MAD ranked its faces and endings, and with D3 chose the arrangement, and but for magnetic metals and some other magnets set the film's thinning and inner displacements and each slab's far face, which DFT holds as they are. r²SCAN+rVV10 in our DFT code (PAW, 480 eV, dipole correction) relaxed up to 6 Å on each side of the interface, and the same atoms of each slab alone, for up to three pairs of endings. The values are those of the pair with the highest work of separation less the cost of its two cuts, which is the potential's less what the bare slabs gain in DFT. Band edges are those of the unstrained bulk crystals in HSE06, plus any spin–orbit shift from r²SCAN in VASP, lined up by the atoms' potentials in each slab's middle, and followed to the interface along any field there.", "check_against_measurements": {"summary": "The valence offsets were compared with published measurements on 103 pairs, whatever face was measured, and the conduction offsets on 40, many of them derived from measured gaps. They were 0.91 and 0.93 eV off (root mean square). Half of the valence offsets were within 0.38 eV, but 19 missed by over 1 eV, and the worst by 3.9 eV. Sorted afterwards, those with a face that is said to be made neutral by a partly filled plane, or with a warning of a field, did no better than predicting no change, and those with a gap of over 6 eV were about 1.2 eV off. The work and the dipole are unchecked. About a fifth of the library was added after this comparison: most of its magnets, ordered alloys and semimetals, every crystal of over 24 atoms, and those with Pr, Nd or a noble gas.", "properties": {"valence offset": {"bar": "missed, with a mean error in a change of 0.92 eV, against a bar of 0.35 and 1.76 for predicting no change", "least_change_taken_as_resolved": "0.95 eV"}, "conduction offset": {"bar": "missed, with a mean error in a change of 0.70 eV, against a bar of 0.35 and 1.42 for predicting no change", "least_change_taken_as_resolved": "0.95 eV"}}}, "warnings": ["Only those faces of PbZrO₃ that have small cells were tried, so it may have one of lower energy.", "Nothing tests how far the two crystals would react in time, or whether this interface could be grown. Other faces, endings or oxygen contents can give very different values."], "caution": "Some of these results are doubtful; see the notes after them.", "substrate": {"formula": "BeSiN2", "space_group": "Pna2_1", "lattice_lengths_A": [4.969, 5.739, 4.672], "face": "(100)", "cells_in_the_ending": 1, "outer_planes_before_relaxing": "BeSiN₂, BeSiN₂ at 0.8 Å, BeSiN₂ at 2.5 Å", "on_the_relaxed_bare_face": "each element's outermost atom lies at a depth of 0.0 Å for N, 0.2 Å for Be and 0.2 Å for Si", "hse06_gap_eV": 6.5, "r2scan_rvv10_gap_without_spin_orbit_coupling_eV": 5.76, "spin_orbit_coupling_included": false, "bare_ionisation_energy_eV": 7.56, "bare_electron_affinity_eV": 1.06}, "film": {"formula": "PbZrO3", "space_group": "Pbam", "lattice_lengths_A": [5.88, 11.804, 8.193], "face": "(011)", "cells_in_the_ending": 1, "outer_planes_before_relaxing": "O, O at 0.4 Å, Pb₂Zr₂O at 1.1 Å, O at 1.4 Å (the cut goes through a plane of O₂, and leaves it partly filled, with O)", "on_the_relaxed_bare_face": "each element's outermost atom lies at a depth of 0.0 Å for O, 0.7 Å for Pb and 1.5 Å for Zr", "note": "The lattice lengths are the unstrained crystal's, and the bare levels the strained film's.", "hse06_gap_eV": 3.53, "r2scan_rvv10_gap_without_spin_orbit_coupling_eV": 3.12, "spin_orbit_coupling_included": true, "bare_ionisation_energy_eV": 6.52, "bare_electron_affinity_eV": 2.99}, "fit": "1 cell of PbZrO₃(011) on 3 of BeSiN₂(100), with [100] along [010], in 80.4 Å² and 288 atoms; the film is strained by −2.4% and −2.5% in the plane and +2.2% along its normal", "values": {"valence_offset_eV": 0.09, "conduction_offset_eV": -2.88, "work_of_separation_J_per_m2": 2.05, "shortest_distance_across_A": 1.64, "interface_dipole_eV": -0.95, "alignment": "between types I and II, as the two valence edges are nearly level"}, "standard_errors": {}, "definitions": {"valence_offset_eV": "The film's valence edge less the substrate's.", "conduction_offset_eV": "The film's conduction edge less the substrate's.", "work_of_separation_J_per_m2": "The energy to part the interface into two relaxed slabs, with the film still strained.", "shortest_distance_across_A": "The shortest distance between an atom of the substrate and one of the film.", "interface_dipole_eV": "How far joining raises the film's levels against the substrate's, from where a common vacuum level puts them."}, "search": ["the learned potential PET-MAD, with D3's dispersion, relaxed 32 placings, and has a work of separation of 2.12 J/m² for this one", "BeSiN₂ ends, before relaxing and in one cell of its face, in BeSiN₂, BeSiN₂ at 0.8 Å, BeSiN₂ at 2.5 Å", "PbZrO₃ ends, before relaxing and in one cell of its face, in O, O at 0.4 Å, Pb₂Zr₂O at 1.1 Å, O at 1.4 Å (the cut goes through a plane of O₂, and leaves it partly filled, with O)"], "other_endings": [], "bonding": "shortest distance across 1.64 Å (O–Si, the film's atom first); contacts within 1.17 times their covalent radii and 0.7 Å of both atoms' shortest: O–Si 3.7 per nm² at 1.64–1.69 Å, Zr–N 2.5 per nm² at 2.23–2.29 Å, Pb–N 1.2 per nm² at 2.26 Å, Pb–Be 1.2 per nm² at 2.63 Å, Zr–Be 2.5 per nm² at 2.78–2.97 Å", "structure": {"cell_A": [[0.0, 5.739, 0.0], [-14.017, 0.0, 0.0], [0.0, 0.0, 51.2]], "symbols": "N Si Be N N Be Si N Si N Be N N Be Si N Si N Be N N Be Si N N Si Be N N Be Si N Si N Be N N Be Si N Si N Be N N Be Si N Si N Be N N Be Si N N Si Be N N Be Si N Si N Be N N Be Si N Si N Be N N Be Si N N Si Be N N Be Si N Si N Be N N Be Si N Si N Be N N Be Si N Si N Be N N Be Si N N Si Be N N Be Si N Si N Be N N Be Si N Si N Be N N Be Si N N Si Be N N Be Si N Si N Be N N Be Si N Si N Be N N Be Si N Si N Be N N Be Si N O O O Pb Zr Zr Pb O O O O O O Pb Zr Zr Pb O O O O O O Pb Zr Zr Pb O O O O O O Pb Zr Zr Pb O O O O O O Pb Zr Zr Pb O O O O O O Pb Zr Zr Pb O O O O O O Pb Zr Zr Pb O O O O O O Pb Zr Zr Pb O O O O O O Pb Zr Zr Pb O O O O O O Pb Zr Zr Pb O O O O O O Pb Zr Zr Pb O O O O O O Pb Zr Zr Pb O O O", "substrate_atoms": 168, "positions_from_the_learned_potential_A": [[-8.72, 5.06, 6.71], [-7.12, 2.17, 6.94], [-7.17, 5.04, 6.93], [-8.74, 2.18, 6.73], [-6.38, 3.61, 7.37], [-9.33, 0.68, 7.35], [-9.3, 3.68, 7.41], [-6.42, 0.73, 7.5], [-7.01, 0.71, 9.19], [-8.79, 3.6, 9.14], [-7.04, 3.6, 9.25], [-8.74, 0.72, 9.22], [-6.41, 5.03, 9.96], [-9.33, 2.16, 9.96], [-9.32, 5.02, 9.98], [-6.44, 2.14, 9.98], [-7.01, 2.15, 11.63], [-8.78, 5.0, 11.63], [-7.01, 5.02, 11.64], [-8.75, 2.17, 11.66], [-6.42, 3.57, 12.44], [-9.34, 0.72, 12.46], [-9.34, 3.59, 12.47], [-6.44, 0.74, 12.47], [-8.78, 3.6, 14.11], [-7.01, 0.72, 14.11], [-7.01, 3.59, 14.12], [-8.75, 0.7, 14.14], [-6.42, 5.04, 14.93], [-9.34, 2.15, 14.94], [-9.34, 5.02, 14.96], [-6.44, 2.13, 14.96], [-7.01, 2.15, 16.6], [-8.78, 5.0, 16.6], [-7.01, 5.02, 16.61], [-8.75, 2.17, 16.62], [-6.42, 3.57, 17.41], [-9.34, 0.72, 17.43], [-9.34, 3.59, 17.44], [-6.44, 0.74, 17.44], [-7.0, 0.72, 19.09], [-8.78, 3.57, 19.09], [-7.0, 3.56, 19.11], [-8.75, 0.68, 19.14], [-6.41, 5.01, 19.86], [-9.34, 2.15, 19.91], [-9.33, 4.98, 19.94], [-6.45, 2.13, 19.95], [-6.95, 2.13, 21.68], [-8.78, 4.98, 21.62], [-6.97, 4.99, 21.61], [-8.73, 2.13, 21.72], [-6.38, 3.6, 22.34], [-9.53, 0.7, 22.0], [-9.4, 3.56, 22.52], [-6.25, 0.66, 22.31], [-4.04, 5.06, 6.71], [-2.45, 2.17, 6.94], [-2.5, 5.04, 6.93], [-4.07, 2.18, 6.73], [-1.71, 3.61, 7.37], [-4.65, 0.68, 7.35], [-4.62, 3.68, 7.41], [-1.75, 0.73, 7.5], [-2.34, 0.71, 9.19], [-4.11, 3.6, 9.14], [-2.37, 3.6, 9.25], [-4.07, 0.72, 9.22], [-1.73, 5.03, 9.96], [-4.66, 2.16, 9.96], [-4.65, 5.02, 9.98], [-1.77, 2.14, 9.98], [-2.33, 2.15, 11.63], [-4.11, 5.0, 11.63], [-2.33, 5.02, 11.64], [-4.08, 2.17, 11.66], [-1.75, 3.57, 12.44], [-4.67, 0.72, 12.46], [-4.67, 3.59, 12.47], [-1.77, 0.74, 12.47], [-4.11, 3.6, 14.11], [-2.33, 0.72, 14.11], [-2.33, 3.59, 14.12], [-4.08, 0.7, 14.14], [-1.75, 5.04, 14.93], [-4.67, 2.15, 14.94], [-4.67, 5.02, 14.96], [-1.77, 2.13, 14.96], [-2.33, 2.15, 16.6], [-4.11, 5.0, 16.6], [-2.33, 5.02, 16.61], [-4.08, 2.17, 16.62], [-1.75, 3.57, 17.41], [-4.67, 0.72, 17.43], [-4.67, 3.59, 17.44], [-1.77, 0.74, 17.44], [-2.34, 0.74, 19.07], [-4.1, 3.59, 19.07], [-2.32, 3.59, 19.08], [-4.09, 0.71, 19.13], [-1.73, 5.05, 19.81], [-4.7, 2.19, 19.87], [-4.68, 5.0, 19.9], [-1.78, 2.16, 19.9], [-2.29, 2.22, 21.6], [-4.05, 5.03, 21.53], [-2.3, 5.05, 21.5], [-4.02, 2.24, 21.71], [-1.7, 3.68, 22.23], [-4.71, 0.77, 21.87], [-4.68, 3.68, 22.49], [-1.68, 0.75, 22.24], [-13.39, 5.06, 6.71], [-11.79, 2.17, 6.94], [-11.84, 5.04, 6.93], [-13.41, 2.18, 6.73], [-11.05, 3.61, 7.37], [-14.0, 0.68, 7.35], [-13.97, 3.68, 7.41], [-11.09, 0.73, 7.5], [-11.69, 0.71, 9.19], [-13.46, 3.6, 9.14], [-11.71, 3.6, 9.25], [-13.41, 0.72, 9.22], [-11.08, 5.03, 9.96], [-14.0, 2.16, 9.96], [-13.99, 5.02, 9.98], [-11.11, 2.14, 9.98], [-11.68, 2.15, 11.63], [-13.45, 5.0, 11.63], [-11.68, 5.02, 11.64], [-13.43, 2.17, 11.66], [-11.09, 3.57, 12.44], [-14.02, 0.72, 12.46], [-14.01, 3.59, 12.47], [-11.12, 0.74, 12.47], [-13.45, 3.6, 14.11], [-11.68, 0.72, 14.11], [-11.68, 3.59, 14.12], [-13.43, 0.7, 14.14], [-11.09, 5.04, 14.93], [-14.02, 2.15, 14.94], [-14.01, 5.02, 14.96], [-11.12, 2.13, 14.96], [-11.68, 2.15, 16.6], [-13.45, 5.0, 16.6], [-11.68, 5.02, 16.61], [-13.43, 2.17, 16.62], [-11.09, 3.57, 17.41], [-14.02, 0.72, 17.43], [-14.01, 3.59, 17.44], [-11.12, 0.74, 17.44], [-11.66, 0.73, 19.08], [-13.44, 3.6, 19.07], [-11.66, 3.58, 19.1], [-13.42, 0.73, 19.09], [-11.07, 5.03, 19.86], [-0.02, 2.19, 19.85], [-0.0, 5.03, 19.85], [-11.12, 2.12, 19.95], [-11.67, 2.17, 21.64], [-13.42, 5.08, 21.48], [-11.65, 5.01, 21.52], [-13.41, 2.24, 21.69], [-11.08, 3.62, 22.3], [-0.13, 0.79, 21.89], [-0.03, 3.72, 22.38], [-11.14, 0.7, 22.43], [-6.7, 3.54, 44.49], [-13.5, 2.42, 44.3], [-11.45, 0.28, 43.07], [-4.62, 3.54, 43.78], [-0.77, 3.05, 42.95], [-7.72, 3.04, 42.93], [-11.42, 2.06, 44.28], [-4.54, 5.53, 42.83], [-1.68, 4.78, 42.91], [-2.1, 1.81, 42.29], [-8.93, 4.31, 42.08], [-8.58, 1.3, 42.59], [-6.1, 2.89, 41.76], [-13.37, 0.11, 41.48], [-2.94, 0.09, 41.61], [-10.04, 0.19, 41.59], [-6.34, 0.26, 41.33], [-13.65, 3.41, 41.35], [-10.93, 2.0, 40.88], [-11.51, 4.92, 40.46], [-3.73, 4.17, 40.46], [-4.2, 1.24, 40.33], [-1.47, 5.57, 39.98], [-8.92, 2.78, 39.69], [-5.25, 3.01, 39.77], [-12.26, 3.04, 39.81], [-1.81, 3.2, 39.66], [-9.05, 0.33, 39.62], [-6.66, 1.61, 39.19], [-6.48, 4.52, 39.13], [-13.3, 1.5, 38.92], [-13.26, 4.37, 38.46], [-10.82, 3.12, 38.28], [-4.11, 0.35, 38.1], [-7.63, 0.12, 38.08], [-0.63, 0.18, 38.06], [-11.18, 5.67, 38.04], [-4.44, 2.74, 37.86], [-1.84, 4.25, 37.53], [-2.09, 1.38, 37.33], [-8.53, 1.78, 37.08], [-8.77, 4.65, 36.88], [-6.18, 0.43, 36.56], [-13.47, 3.24, 36.38], [-10.0, 2.99, 36.36], [-2.99, 3.05, 36.34], [-6.52, 2.83, 36.32], [-13.81, 0.04, 36.14], [-11.4, 4.47, 35.84], [-11.29, 1.59, 35.63], [-4.05, 4.47, 35.33], [-3.94, 1.61, 35.13], [-1.52, 2.89, 34.86], [-8.87, 5.7, 34.66], [-12.37, 0.18, 34.63], [-5.35, 0.12, 34.63], [-1.86, 0.38, 34.6], [-9.17, 3.31, 34.42], [-6.58, 1.79, 34.09], [-6.81, 4.66, 33.88], [-13.26, 4.25, 33.66], [-13.5, 1.39, 33.45], [-10.91, 5.6, 33.12], [-4.21, 2.79, 32.94], [-0.71, 3.05, 32.91], [-7.71, 2.99, 32.91], [-11.22, 3.2, 32.88], [-4.54, 0.29, 32.69], [-2.12, 1.57, 32.4], [-2.01, 4.45, 32.21], [-8.79, 1.58, 31.9], [-8.67, 4.45, 31.7], [-6.27, 3.12, 31.4], [-13.57, 0.35, 31.22], [-3.08, 0.12, 31.2], [-10.09, 0.18, 31.18], [-6.62, 5.67, 31.16], [-13.9, 2.74, 30.98], [-11.3, 4.25, 30.65], [-11.55, 1.38, 30.45], [-3.97, 1.78, 30.21], [-4.21, 4.65, 30.0], [-1.62, 0.43, 29.68], [-8.92, 3.24, 29.5], [-5.44, 2.99, 29.48], [-12.45, 3.05, 29.46], [-1.96, 2.83, 29.44], [-9.28, 0.08, 29.26], [-6.86, 4.49, 29.02], [-6.78, 1.65, 28.69], [-13.46, 4.57, 28.51], [-13.49, 1.63, 28.33], [-11.06, 2.9, 27.91], [-4.2, 5.7, 27.82], [-7.82, 0.14, 27.79], [-0.78, 0.16, 27.73], [-11.37, 0.39, 27.85], [-4.6, 3.27, 27.56], [-2.24, 1.66, 27.32], [-2.21, 4.53, 27.02], [-8.77, 4.22, 26.96], [-9.02, 1.4, 26.61], [-6.4, 5.42, 26.25], [-13.73, 2.89, 25.92], [-10.2, 3.11, 26.01], [-3.14, 2.92, 25.96], [-6.73, 3.04, 26.25], [-13.84, 0.43, 25.74], [-11.53, 1.8, 25.16], [-11.27, 4.78, 25.56], [-4.24, 1.33, 25.14], [-4.39, 4.09, 24.11], [-1.65, 2.43, 24.81], [-8.98, 0.47, 24.54], [-12.27, 0.07, 24.3], [-5.68, 0.25, 24.41], [-1.97, 0.12, 24.37], [-9.11, 3.51, 24.15], [-7.11, 1.57, 24.55], [-13.56, 4.17, 23.88]], "relaxed_positions_A": [[-8.72, 5.06, 6.71], [-7.12, 2.17, 6.94], [-7.17, 5.04, 6.93], [-8.74, 2.18, 6.73], [-6.38, 3.61, 7.37], [-9.33, 0.68, 7.35], [-9.3, 3.68, 7.41], [-6.42, 0.73, 7.5], [-7.01, 0.71, 9.19], [-8.79, 3.6, 9.14], [-7.04, 3.6, 9.25], [-8.74, 0.72, 9.22], [-6.41, 5.03, 9.96], [-9.33, 2.16, 9.96], [-9.32, 5.02, 9.98], [-6.44, 2.14, 9.98], [-7.01, 2.15, 11.63], [-8.78, 5.0, 11.63], [-7.01, 5.02, 11.64], [-8.75, 2.17, 11.66], [-6.42, 3.57, 12.44], [-9.34, 0.72, 12.46], [-9.34, 3.59, 12.47], [-6.44, 0.74, 12.47], [-8.78, 3.6, 14.11], [-7.01, 0.72, 14.11], [-7.01, 3.59, 14.12], [-8.75, 0.7, 14.14], [-6.42, 5.04, 14.93], [-9.34, 2.15, 14.94], [-9.34, 5.02, 14.96], [-6.44, 2.13, 14.96], [-7.01, 2.15, 16.6], [-8.78, 5.0, 16.6], [-7.01, 5.02, 16.61], [-8.75, 2.17, 16.62], [-6.42, 3.57, 17.41], [-9.34, 0.72, 17.43], [-9.34, 3.59, 17.44], [-6.44, 0.74, 17.44], [-6.99, 0.72, 19.1], [-8.77, 3.57, 19.09], [-7.0, 3.57, 19.11], [-8.75, 0.68, 19.15], [-6.41, 5.02, 19.87], [-9.34, 2.14, 19.93], [-9.32, 4.98, 19.95], [-6.45, 2.13, 19.97], [-6.95, 2.13, 21.7], [-8.78, 4.98, 21.64], [-6.96, 5.0, 21.62], [-8.74, 2.13, 21.73], [-6.38, 3.6, 22.36], [-9.54, 0.7, 22.03], [-9.41, 3.56, 22.54], [-6.25, 0.67, 22.32], [-4.04, 5.06, 6.71], [-2.45, 2.17, 6.94], [-2.5, 5.04, 6.93], [-4.07, 2.18, 6.73], [-1.71, 3.61, 7.37], [-4.65, 0.68, 7.35], [-4.62, 3.68, 7.41], [-1.75, 0.73, 7.5], [-2.34, 0.71, 9.19], [-4.11, 3.6, 9.14], [-2.37, 3.6, 9.25], [-4.07, 0.72, 9.22], [-1.73, 5.03, 9.96], [-4.66, 2.16, 9.96], [-4.65, 5.02, 9.98], [-1.77, 2.14, 9.98], [-2.33, 2.15, 11.63], [-4.11, 5.0, 11.63], [-2.33, 5.02, 11.64], [-4.08, 2.17, 11.66], [-1.75, 3.57, 12.44], [-4.67, 0.72, 12.46], [-4.67, 3.59, 12.47], [-1.77, 0.74, 12.47], [-4.11, 3.6, 14.11], [-2.33, 0.72, 14.11], [-2.33, 3.59, 14.12], [-4.08, 0.7, 14.14], [-1.75, 5.04, 14.93], [-4.67, 2.15, 14.94], [-4.67, 5.02, 14.96], [-1.77, 2.13, 14.96], [-2.33, 2.15, 16.6], [-4.11, 5.0, 16.6], [-2.33, 5.02, 16.61], [-4.08, 2.17, 16.62], [-1.75, 3.57, 17.41], [-4.67, 0.72, 17.43], [-4.67, 3.59, 17.44], [-1.77, 0.74, 17.44], [-2.34, 0.74, 19.08], [-4.1, 3.59, 19.08], [-2.33, 3.59, 19.08], [-4.09, 0.71, 19.13], [-1.73, 5.05, 19.82], [-4.7, 2.19, 19.9], [-4.67, 5.0, 19.91], [-1.78, 2.16, 19.91], [-2.29, 2.22, 21.61], [-4.05, 5.03, 21.54], [-2.3, 5.05, 21.51], [-4.03, 2.25, 21.7], [-1.71, 3.68, 22.25], [-4.71, 0.77, 21.89], [-4.68, 3.68, 22.51], [-1.69, 0.75, 22.26], [-13.39, 5.06, 6.71], [-11.79, 2.17, 6.94], [-11.84, 5.04, 6.93], [-13.41, 2.18, 6.73], [-11.05, 3.61, 7.37], [-14.0, 0.68, 7.35], [-13.97, 3.68, 7.41], [-11.09, 0.73, 7.5], [-11.69, 0.71, 9.19], [-13.46, 3.6, 9.14], [-11.71, 3.6, 9.25], [-13.41, 0.72, 9.22], [-11.08, 5.03, 9.96], [-14.0, 2.16, 9.96], [-13.99, 5.02, 9.98], [-11.11, 2.14, 9.98], [-11.68, 2.15, 11.63], [-13.45, 5.0, 11.63], [-11.68, 5.02, 11.64], [-13.43, 2.17, 11.66], [-11.09, 3.57, 12.44], [-14.02, 0.72, 12.46], [-14.01, 3.59, 12.47], [-11.12, 0.74, 12.47], [-13.45, 3.6, 14.11], [-11.68, 0.72, 14.11], [-11.68, 3.59, 14.12], [-13.43, 0.7, 14.14], [-11.09, 5.04, 14.93], [-14.02, 2.15, 14.94], [-14.01, 5.02, 14.96], [-11.12, 2.13, 14.96], [-11.68, 2.15, 16.6], [-13.45, 5.0, 16.6], [-11.68, 5.02, 16.61], [-13.43, 2.17, 16.62], [-11.09, 3.57, 17.41], [-14.02, 0.72, 17.43], [-14.01, 3.59, 17.44], [-11.12, 0.74, 17.44], [-11.66, 0.73, 19.09], [-13.44, 3.6, 19.07], [-11.66, 3.58, 19.11], [-13.42, 0.73, 19.1], [-11.07, 5.03, 19.87], [-0.02, 2.19, 19.87], [0.0, 5.03, 19.86], [-11.12, 2.13, 19.97], [-11.67, 2.17, 21.66], [-13.42, 5.08, 21.49], [-11.65, 5.02, 21.53], [-13.42, 2.24, 21.7], [-11.09, 3.62, 22.32], [-0.14, 0.79, 21.91], [-0.04, 3.73, 22.4], [-11.15, 0.7, 22.45], [-6.69, 3.53, 44.52], [-13.5, 2.41, 44.32], [-11.45, 0.27, 43.1], [-4.61, 3.53, 43.81], [-0.76, 3.04, 42.98], [-7.71, 3.03, 42.96], [-11.41, 2.05, 44.31], [-4.54, 5.52, 42.86], [-1.67, 4.77, 42.93], [-2.09, 1.8, 42.32], [-8.93, 4.3, 42.11], [-8.57, 1.29, 42.62], [-6.09, 2.88, 41.79], [-13.36, 0.1, 41.51], [-2.94, 0.08, 41.64], [-10.03, 0.18, 41.61], [-6.34, 0.25, 41.36], [-13.65, 3.4, 41.38], [-10.92, 1.99, 40.9], [-11.5, 4.91, 40.48], [-3.72, 4.16, 40.49], [-4.19, 1.23, 40.36], [-1.46, 5.56, 40.01], [-8.91, 2.77, 39.72], [-5.24, 3.0, 39.8], [-12.25, 3.03, 39.84], [-1.8, 3.19, 39.69], [-9.04, 0.32, 39.65], [-6.66, 1.6, 39.21], [-6.47, 4.51, 39.16], [-13.29, 1.49, 38.95], [-13.26, 4.36, 38.49], [-10.82, 3.11, 38.31], [-4.1, 0.34, 38.13], [-7.63, 0.11, 38.11], [-0.62, 0.17, 38.09], [-11.17, 5.66, 38.07], [-4.43, 2.74, 37.89], [-1.84, 4.24, 37.56], [-2.09, 1.37, 37.36], [-8.52, 1.77, 37.11], [-8.76, 4.64, 36.91], [-6.17, 0.42, 36.59], [-13.47, 3.23, 36.4], [-9.99, 2.98, 36.38], [-2.98, 3.04, 36.37], [-6.51, 2.82, 36.35], [-13.81, 0.03, 36.17], [-11.4, 4.46, 35.87], [-11.28, 1.59, 35.66], [-4.04, 4.46, 35.36], [-3.94, 1.6, 35.16], [-1.51, 2.88, 34.88], [-8.86, 5.69, 34.69], [-12.36, 0.17, 34.66], [-5.35, 0.11, 34.66], [-1.86, 0.37, 34.63], [-9.16, 3.3, 34.45], [-6.57, 1.78, 34.12], [-6.8, 4.65, 33.91], [-13.26, 4.24, 33.69], [-13.5, 1.38, 33.48], [-10.91, 5.59, 33.15], [-4.2, 2.78, 32.97], [-0.71, 3.04, 32.94], [-7.71, 2.98, 32.93], [-11.22, 3.19, 32.91], [-4.54, 0.28, 32.72], [-2.11, 1.56, 32.43], [-2.0, 4.44, 32.24], [-8.79, 1.57, 31.93], [-8.67, 4.44, 31.73], [-6.26, 3.11, 31.43], [-13.56, 0.34, 31.25], [-3.07, 0.11, 31.23], [-10.08, 0.17, 31.21], [-6.61, 5.66, 31.19], [-13.89, 2.74, 31.01], [-11.3, 4.24, 30.68], [-11.55, 1.37, 30.48], [-3.97, 1.77, 30.23], [-4.2, 4.64, 30.03], [-1.62, 0.42, 29.71], [-8.91, 3.23, 29.52], [-5.43, 2.98, 29.5], [-12.44, 3.04, 29.49], [-1.96, 2.82, 29.47], [-9.28, 0.04, 29.29], [-6.85, 4.5, 29.06], [-6.79, 1.65, 28.71], [-13.45, 4.57, 28.56], [-13.51, 1.65, 28.34], [-11.04, 2.92, 27.95], [-4.19, 5.71, 27.85], [-7.81, 0.12, 27.82], [-0.77, 0.15, 27.75], [-11.36, 0.36, 27.86], [-4.59, 3.25, 27.6], [-2.24, 1.64, 27.35], [-2.21, 4.53, 27.05], [-8.75, 4.2, 26.98], [-9.05, 1.37, 26.66], [-6.41, 5.4, 26.27], [-13.73, 2.88, 25.98], [-10.2, 3.1, 26.05], [-3.14, 2.92, 25.98], [-6.71, 3.02, 26.29], [-13.84, 0.44, 25.75], [-11.53, 1.76, 25.22], [-11.29, 4.76, 25.62], [-4.25, 1.32, 25.16], [-4.39, 4.09, 24.12], [-1.65, 2.44, 24.85], [-8.99, 0.43, 24.59], [-12.27, 0.05, 24.33], [-5.69, 0.24, 24.43], [-1.97, 0.1, 24.4], [-9.12, 3.5, 24.18], [-7.13, 1.54, 24.59], [-13.56, 4.18, 23.9]], "largest_force_eV_per_A": 0.015}, "notes_on_the_results": {"warnings": ["Alone, the slab of BeSiN₂ has states deep in its gap, as a face that isn't fully reconstructed does. Its bare levels, the dipole and the work may therefore be far from a real surface's, and so may the line-up where the crystals hardly bond.", "PbZrO₃'s bare levels, and so the dipole, are those of its partly filled plane, and may be far from a real surface's. So may the line-up, where the crystals hardly bond."]}, "run_times": ["structure search with the learned potential PET-MAD and D3 (288 atoms): 1,417 s on 16 vCPUs (AMD EPYC).", "r²SCAN+rVV10 potentials and edges of a bulk crystal in our DFT code, 2 runs (16 to 40 atoms): 6 to 16 s each on 16 vCPUs (AMD EPYC, Intel Xeon).", "HSE06 band edges of a bulk crystal in our DFT code (16 atoms): 7 s on 16 vCPUs (AMD EPYC).", "HSE06 band edges of a bulk crystal in our DFT code (40 atoms): 50 s on 60 vCPUs (AMD EPYC).", "r²SCAN+rVV10 relaxation of a slab in our DFT code, 3 runs (120 to 288 atoms): 342 to 971 s each on 16 vCPUs (Intel Xeon).", "r²SCAN+rVV10 single point of a slab in our DFT code, 3 runs (120 to 288 atoms): 58 to 335 s each on 16 vCPUs (Intel Xeon)."]}